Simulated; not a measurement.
{"series": "Adsorption of SiMe3Cl on NHx-ended silicon nitride", "what_changes": "its form and face", "about": "These values are gathered from the members' own records, and the series may have further members that aren't given here. A pair of members is compared in the methods that have both. The methods disagree on it if two put it in opposite orders, each by more than any stated margin, and it's otherwise too close to tell if one is within that margin. Signs are counted likewise. A percentage is null where the mean size is within the margin. Agreement between methods doesn't show that they're right.", "quantities": [{"quantity": "adsorption energy, in eV", "methods_and_checks": ["Plane-wave PAW DFT, with one adsorbate in a periodic slab's cell. A learned potential proposed the poses, r²SCAN+rVV10 relaxed the best, and the other functionals took its lowest structure, which they relaxed again on metals and left as it was elsewhere, so another form may be lower in them. Each value is for the lowest structure found in which the adsorbate stays whole, counted from the clean slab and the free adsorbate, and is negative for binding. A member that reacted in every start, or in effect in its lowest structure, is missing. Reactions weren't searched for and no barrier was calculated, so a member with no remark on a lower product may be only metastable too. Members can also differ in their cell, as each one's coverage shows, and unlike surfaces in their slab's thickness and in how fully they're ended."], "members": [{"member": "β-Si₃N₄(0001) with 6.0 NH₂ and 6.0 NH per nm²", "note": "0.7 per nm²; no bond to the surface; its class is unchecked against measurements", "r²SCAN+rVV10": -0.44, "rev-vdW-DF2": -0.4, "RPBE-D3": -0.47, "HSE06-D3": -0.52, "ωB97M-V": -0.47}, {"member": "β-Si₃N₄(10-10) with 4.5 NH₂ and 4.5 NH per nm²", "note": "0.8 per nm²; no bond to the surface; its class is unchecked against measurements", "r²SCAN+rVV10": -0.6, "rev-vdW-DF2": -0.57, "RPBE-D3": -0.67, "HSE06-D3": -0.73, "ωB97M-V": -0.68}, {"member": "amorphous Si₃N₄ with 4.3 NH₂ and 4.3 NH per nm²", "note": "0.9 per nm²; no bond to the surface; counted from a metastable form of the clean slab; its class is unchecked against measurements", "r²SCAN+rVV10": -0.53, "rev-vdW-DF2": -0.48, "RPBE-D3": -0.57, "HSE06-D3": -0.63, "ωB97M-V": -0.59}], "agreement": {"margin": 0.05, "all methods": {"on_each_member's_sign": {"agree": 3, "disagree": 0}, "on_each_pair's_order": {"agree": 3, "disagree": 0}}, "rev-vdW-DF2 against r²SCAN+rVV10": {"on_each_member's_sign": {"agree": 3, "disagree": 0}, "on_each_pair's_order": {"agree": 3, "disagree": 0}, "mean_difference": 0.04, "mean_absolute_difference_as_percent_of_the_mean_size": 7.6, "mean_absolute_difference_in_changes_between_members_as_percent_of_their_mean_size": 12.5}, "RPBE-D3 against r²SCAN+rVV10": {"on_each_member's_sign": {"agree": 3, "disagree": 0}, "on_each_pair's_order": {"agree": 3, "disagree": 0}, "mean_difference": -0.0467, "mean_absolute_difference_as_percent_of_the_mean_size": 8.9, "mean_absolute_difference_in_changes_between_members_as_percent_of_their_mean_size": 25.0}, "HSE06-D3 against r²SCAN+rVV10": {"on_each_member's_sign": {"agree": 3, "disagree": 0}, "on_each_pair's_order": {"agree": 3, "disagree": 0}, "mean_difference": -0.103, "mean_absolute_difference_as_percent_of_the_mean_size": 19.7, "mean_absolute_difference_in_changes_between_members_as_percent_of_their_mean_size": 31.2}, "ωB97M-V against r²SCAN+rVV10": {"on_each_member's_sign": {"agree": 3, "disagree": 0}, "on_each_pair's_order": {"agree": 3, "disagree": 0}, "mean_difference": -0.0567, "mean_absolute_difference_as_percent_of_the_mean_size": 10.8, "mean_absolute_difference_in_changes_between_members_as_percent_of_their_mean_size": 31.3}}}]}